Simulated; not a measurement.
{"formula": "LaPd7P2", "space_group": "I4/mmm", "property": "orbital make-up of the electronic states", "method": {"name": "r²SCAN, with Löwdin's projections of the states", "program": "our DFT code", "known_error": "In our tests on 61 crystals, our DFT code and VASP agreed within 0.05 eV on a centre and 1 point on a share nine times in ten, but another choice of orbitals often changes a share by 10 to 60% of itself, and typically moves a centre by 0.1 eV, or by 0.3 for an early metal's d and 0.7 for a metal's p."}, "notes": ["Our DFT code projects the states on free atoms' orbitals, made orthogonal by Löwdin's method, and our own script averages over energy, so counts and shares are approximate.", "A shell's centre is the mean energy of the middle 80% of its filled states, over all its element's atoms, and its marks are the means around their 10% and 90% points. Its count includes its share of the bonds, so a formally empty shell has one too.", "Energies are from the Fermi level, and states are counted down to −12 eV, or −17 for La 5d and P 3p. A shell may have gaps between its marks, so its centre is a mean and needn't be a level. Weight in a distant band can pull a mark far out, and the centre too.", "Densities of states are of both spins, and are converged to about 5%, except beside narrow peaks and in dips. Those at the Fermi level are averaged over about 0.1 eV, so beside a steep edge they take in its tail.", "The rest of the states lies in shells that aren't named, such as most elements' outer s, or in no orbital, as between the atoms. Most metals' empty p shells aren't projected on, so their neighbours' counts and shares take in part of that weight.", "The d shell of La is wide enough to take in part of the neighbours' states, so its weight in the filled states and at the Fermi level can be too high.", "The f shell of La is empty in the free atom, so its count is mixed in from other states, and its weight in the filled states and at the Fermi level depends much on the projection."], "values": {"filled_shells": {"La 5d": {"electrons_per_atom": 2.2, "centre_eV": -3.29, "lower_mark_eV": -5.1, "upper_mark_eV": -0.9}, "La 4f": {"electrons_per_atom": 0.2, "centre_eV": -3.02, "lower_mark_eV": -4.4, "upper_mark_eV": -1.2}, "Pd 4d": {"electrons_per_atom": 9.2, "centre_eV": -3.43, "lower_mark_eV": -5.3, "upper_mark_eV": -1.9}, "P 3p": {"electrons_per_atom": 3.5, "centre_eV": -5.25, "lower_mark_eV": -6.8, "upper_mark_eV": -1.0}}, "states_at_the_fermi_level_per_eV_per_atom": 0.45, "mean_states_per_eV_per_atom_in_ranges_from_the_fermi_level": {"−1.5 to 0 eV": 0.42, "−0.3 to 0 eV": 0.45, "0 to 0.3 eV": 0.32, "0 to 1.5 eV": 0.37}, "shares_at_the_fermi_level_percent": {"Pd 4d": 48, "P 3p": 27, "La 5d": 6, "La 4f": 1, "the rest": 19}, "states_at_the_fermi_level_per_eV_per_atom_of_its_element": {"La 5d": 0.26, "La 4f": 0.025, "Pd 4d": 0.3, "P 3p": 0.59}}, "structure": {"cell": {"a": 4.073, "c": 20.073}, "sites": [["La", "2a", 0, 0, 0], ["Pd", "2b", 0, 0, 0.5], ["Pd", "4d", 0, 0.5, 0.25], ["Pd", "8g", 0, 0.5, 0.1119], ["P", "4e", 0, 0, 0.3226]], "relaxed_in": "r²SCAN", "starting_structure": "a guess, made by putting other elements into a known structure and scaling its cell"}, "ground_state": {"method": "r²SCAN", "program": "our DFT code", "energy_above_hull_meV_per_atom": 123, "magnetic_order": "none"}, "notes_on_the_results": {"notes": ["Within 1.5 eV of the Fermi level the density of states, per eV and atom and averaged over about 0.1 eV, is highest (0.70) at −1.40 eV. Within 1.5 eV of the Fermi level it is lowest (0.26) at −0.45 eV."]}, "run_times": {"this_property": ["Our DFT code, r²SCAN single point with density of states (10 atoms, 9×9×9 k-mesh, 17×17×17 k-mesh for the density of states): 36 s on 16 vCPUs (AMD EPYC)."]}}